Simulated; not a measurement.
{"material": "P6₃/mmc K₃As(10-10) on P-3m1 SrMg₂As₂(0001)", "family": "junctions of semiconductors and insulators", "design": {"substrate": "SrMg2As2", "film": "K3As", "fit": 1}, "method": "One abrupt interface between two stoichiometric slabs in vacuum, at 0 K, with the film strained to the substrate. Indices are on the axes of each space group's standard setting. Each crystal was relaxed beforehand in r²SCAN+rVV10 in VASP. The learned potential PET-MAD ranked its faces and endings, and with D3 chose the arrangement, and but for magnetic metals and some other magnets set the film's thinning and inner displacements and each slab's far face, which DFT holds as they are. r²SCAN+rVV10 in our DFT code (PAW, 480 eV, dipole correction) relaxed up to 6 Å on each side of the interface, and the same atoms of each slab alone, for up to three pairs of endings. The values are those of the pair with the highest work of separation less the cost of its two cuts, which is the potential's less what the bare slabs gain in DFT. Band edges are those of the unstrained bulk crystals in HSE06, plus any spin–orbit shift from r²SCAN in VASP, lined up by the atoms' potentials in each slab's middle, and followed to the interface along any field there.", "check_against_measurements": {"summary": "The valence offsets were compared with published measurements on 103 pairs, whatever face was measured, and the conduction offsets on 40, many of them derived from measured gaps. They were 0.91 and 0.93 eV off (root mean square). Half of the valence offsets were within 0.38 eV, but 19 missed by over 1 eV, and the worst by 3.9 eV. Sorted afterwards, those with a face that is said to be made neutral by a partly filled plane, or with a warning of a field, did no better than predicting no change, and those with a gap of over 6 eV were about 1.2 eV off. The work and the dipole are unchecked. About a fifth of the library was added after this comparison: most of its magnets, ordered alloys and semimetals, every crystal of over 24 atoms, and those with Pr, Nd or a noble gas.", "properties": {"valence offset": {"bar": "missed, with a mean error in a change of 0.92 eV, against a bar of 0.35 and 1.76 for predicting no change", "least_change_taken_as_resolved": "0.95 eV"}, "conduction offset": {"bar": "missed, with a mean error in a change of 0.70 eV, against a bar of 0.35 and 1.42 for predicting no change", "least_change_taken_as_resolved": "0.95 eV"}}}, "warnings": ["Nothing tests how far the two crystals would react in time, or whether this interface could be grown. Other faces, endings or oxygen contents can give very different values."], "caution": "Some of these results are doubtful; see the notes after them.", "substrate": {"formula": "SrMg2As2", "space_group": "P-3m1", "lattice_lengths_A": [4.402, 4.402, 7.389], "face": "(0001)", "cells_in_the_ending": 1, "outer_planes_before_relaxing": "Mg, As at 0.8 Å, Sr at 2.7 Å", "on_the_relaxed_bare_face": "each element's outermost atom lies at a depth of 0.0 Å for Mg, 0.6 Å for As and 2.6 Å for Sr", "hse06_gap_eV": 1.86, "r2scan_rvv10_gap_without_spin_orbit_coupling_eV": 1.7, "spin_orbit_coupling_included": true, "bare_ionisation_energy_eV": 4.18, "bare_electron_affinity_eV": 2.33}, "film": {"formula": "K3As", "space_group": "P6_3/mmc", "lattice_lengths_A": [5.755, 5.755, 10.17], "face": "(10-10)", "cells_in_the_ending": 1, "outer_planes_before_relaxing": "K, K₂As at 1.7 Å (the cut goes through a plane of K₂, and leaves it partly filled, with K)", "on_the_relaxed_bare_face": "each element's outermost atom lies at a depth of 0.0 Å for K and 1.8 Å for As", "note": "The lattice lengths are the unstrained crystal's, and the bare levels the strained film's.", "hse06_gap_eV": 0.73, "r2scan_rvv10_gap_without_spin_orbit_coupling_eV": 0.5, "spin_orbit_coupling_included": true, "bare_ionisation_energy_eV": 2.46, "bare_electron_affinity_eV": 1.73}, "fit": "2 cells of K₃As(10-10) on 7 of SrMg₂As₂(0001), with [1-213] along [5-4-10], in 117.5 Å² and 185 atoms; the film is strained by +1.2% and −0.8% in the plane and +0.1% along its normal", "values": {"valence_offset_eV": 0.58, "conduction_offset_eV": -0.55, "work_of_separation_J_per_m2": 0.49, "shortest_distance_across_A": 2.56, "interface_dipole_eV": -1.14, "alignment": "straddling (type I), with the lower conduction edge in K₃As and the higher valence edge in K₃As"}, "standard_errors": {}, "definitions": {"valence_offset_eV": "The film's valence edge less the substrate's.", "conduction_offset_eV": "The film's conduction edge less the substrate's.", "work_of_separation_J_per_m2": "The energy to part the interface into two relaxed slabs, with the film still strained.", "shortest_distance_across_A": "The shortest distance between an atom of the substrate and one of the film.", "interface_dipole_eV": "How far joining raises the film's levels against the substrate's, from where a common vacuum level puts them."}, "search": ["the learned potential PET-MAD, with D3's dispersion, relaxed 32 placings, and has a work of separation of 0.53 J/m² for this one", "SrMg₂As₂ ends, before relaxing and in one cell of its face, in Mg, As at 0.8 Å, Sr at 2.7 Å", "K₃As ends, before relaxing and in one cell of its face, in K, K₂As at 1.7 Å (the cut goes through a plane of K₂, and leaves it partly filled, with K)"], "other_endings": [], "bonding": "shortest distance across 2.56 Å (As–Mg, the film's atom first); contacts within 1.17 times their covalent radii and 0.7 Å of both atoms' shortest: As–Mg 1.7 per nm² at 2.56–2.65 Å, K–Mg 8.5 per nm² at 3.19–3.98 Å, K–As 5.1 per nm² at 3.27–3.57 Å", "structure": {"cell_A": [[-2.201, 11.437, 0.0], [-8.804, -7.624, 0.0], [0.0, 0.0, 60.48]], "symbols": "Mg As Sr As Mg Mg As Sr As Mg Mg As Sr As Mg Mg As Sr As Mg Mg As Sr As Mg Mg As Sr As Mg Mg As Sr As Mg Mg As Sr As Mg Mg As Sr As Mg Mg As Sr As Mg Mg As Sr As Mg Mg As Sr As Mg Mg As Sr As Mg Mg As Sr As Mg Mg As Sr As Mg Mg As Sr As Mg Mg As Sr As Mg Mg As Sr As Mg Mg As Sr As Mg Mg As Sr As Mg Mg As Sr As Mg K K K As K K As K K K K As K K As K K K K As K K As K K K K As K K As K K K K As K K As K K K K As K K As K K K K As K K As K K K K As K K As K K K K As K K As K K K K As K K As K", "substrate_atoms": 105, "positions_from_the_learned_potential_A": [[-4.41, -2.54, 7.07], [-6.61, -1.27, 7.66], [-6.6, -3.81, 9.67], [-4.4, -2.54, 11.59], [-6.6, -1.27, 12.39], [-4.4, -2.54, 14.29], [-6.6, -1.27, 15.1], [-6.6, -3.81, 17.04], [-4.4, -2.54, 18.98], [-6.6, -1.27, 19.78], [-4.4, -2.54, 21.68], [-6.6, -1.27, 22.52], [-6.58, -3.82, 24.33], [-4.3, -2.45, 26.53], [-6.59, -1.33, 26.72], [-6.61, 1.27, 7.07], [-8.81, 2.54, 7.66], [-8.8, 0.0, 9.67], [-6.6, 1.27, 11.59], [-8.8, 2.54, 12.39], [-6.6, 1.27, 14.29], [-8.8, 2.54, 15.1], [-8.8, 0.0, 17.04], [-6.6, 1.27, 18.98], [-8.8, 2.54, 19.78], [-6.6, 1.27, 21.68], [-8.8, 2.53, 22.51], [-8.9, -0.09, 24.38], [-6.69, 1.22, 26.22], [-8.88, 2.55, 26.6], [-2.21, 1.27, 7.07], [-4.4, 2.54, 7.66], [-4.4, 0.0, 9.67], [-2.2, 1.27, 11.59], [-4.4, 2.54, 12.39], [-2.2, 1.27, 14.29], [-4.4, 2.54, 15.1], [-4.4, 0.0, 17.04], [-2.2, 1.27, 18.98], [-4.4, 2.54, 19.78], [-2.2, 1.27, 21.68], [-4.39, 2.55, 22.47], [-4.37, 0.1, 24.4], [-2.2, 1.31, 26.31], [-5.85, 3.07, 27.89], [-4.41, 5.09, 7.07], [-6.61, 6.36, 7.66], [-6.6, 3.82, 9.67], [-4.4, 5.08, 11.59], [-6.6, 6.35, 12.39], [-4.4, 5.08, 14.29], [-6.6, 6.35, 15.1], [-6.6, 3.81, 17.04], [-4.4, 5.08, 18.98], [-6.6, 6.35, 19.78], [-4.4, 5.08, 21.68], [-6.59, 6.36, 22.51], [-6.51, 3.82, 24.36], [-4.49, 5.03, 26.62], [-6.58, 6.45, 27.02], [-8.81, 5.09, 7.07], [-8.81, -5.08, 7.66], [-8.8, -7.62, 9.67], [-8.8, 5.08, 11.59], [-8.8, -5.08, 12.39], [-8.8, 5.08, 14.29], [-8.8, -5.08, 15.1], [0.0, 0.0, 17.04], [-8.8, 5.08, 18.98], [-8.8, -5.08, 19.78], [-8.8, 5.08, 21.68], [-8.81, -5.07, 22.51], [-0.02, 0.01, 24.26], [-8.72, 5.1, 26.43], [-8.78, -5.17, 26.71], [-8.81, -2.54, 7.07], [-2.2, 6.36, 7.66], [-2.2, 3.82, 9.67], [-8.8, -2.54, 11.59], [-2.2, 6.35, 12.39], [-8.8, -2.54, 14.29], [-2.2, 6.35, 15.1], [-2.2, 3.81, 17.04], [-8.8, -2.54, 18.98], [-2.2, 6.35, 19.78], [-8.8, -2.54, 21.68], [-2.22, 6.34, 22.49], [-2.3, 3.85, 24.51], [-8.83, -2.58, 26.56], [-2.34, 6.3, 27.68], [-2.21, 8.9, 7.07], [-2.2, -1.27, 7.66], [-4.4, 7.63, 9.67], [-2.2, 8.9, 11.59], [-2.2, -1.27, 12.39], [-2.2, 8.9, 14.29], [-2.2, -1.27, 15.1], [-4.4, 7.62, 17.04], [-2.2, 8.9, 18.98], [-2.2, -1.27, 19.78], [-2.2, 8.9, 21.68], [-2.21, -1.29, 22.5], [-4.36, 7.57, 24.46], [-2.2, 8.8, 26.51], [-2.04, -1.15, 26.76], [-7.54, -5.18, 53.41], [-7.46, -0.79, 51.8], [-9.8, 1.86, 51.81], [-5.32, -3.28, 51.61], [-8.64, -3.89, 50.04], [-8.61, 4.96, 50.04], [-2.02, 6.26, 50.18], [-0.93, 0.53, 48.34], [-4.23, 4.36, 48.46], [-9.7, -2.66, 46.75], [-3.16, 7.54, 46.75], [-7.53, -5.19, 46.78], [-2.05, 1.82, 45.09], [-10.81, 3.06, 45.09], [-4.23, 4.35, 45.07], [-7.54, -5.18, 43.44], [-2.03, 6.26, 43.42], [-7.5, -0.75, 41.76], [-9.76, 1.82, 41.76], [-5.33, -3.28, 41.79], [-8.65, -3.9, 40.11], [-8.61, 4.96, 40.1], [-2.03, 6.26, 40.08], [-0.93, 0.54, 38.45], [-4.23, 4.35, 38.43], [-9.7, -2.66, 36.77], [-3.16, 7.54, 36.77], [-7.53, -5.19, 36.8], [-2.05, 1.82, 35.12], [-10.81, 3.06, 35.11], [-4.23, 4.35, 35.09], [-7.6, -5.1, 33.26], [-2.01, 6.14, 33.46], [-7.15, -0.43, 32.13], [-10.16, 1.67, 31.83], [-5.32, -3.17, 31.77], [-8.06, -3.3, 29.91], [-9.13, 4.58, 29.83], [-2.08, 6.22, 30.31], [-2.59, 3.16, 28.98], [-3.13, -1.37, 53.41], [-3.06, 3.02, 51.8], [-5.4, 5.67, 51.81], [-0.92, 0.54, 51.61], [-4.24, -0.07, 50.04], [-4.21, 8.77, 50.04], [-6.42, 2.45, 50.18], [-5.33, -3.28, 48.34], [-8.63, 0.54, 48.46], [-5.3, 1.16, 46.75], [-7.56, 3.73, 46.75], [-3.13, -1.37, 46.78], [-6.45, -1.99, 45.09], [-6.41, 6.87, 45.09], [-8.63, 0.54, 45.07], [-3.13, -1.37, 43.44], [-6.43, 2.44, 43.42], [-3.1, 3.06, 41.76], [-5.36, 5.63, 41.76], [-0.93, 0.53, 41.79], [-4.25, -0.08, 40.11], [-4.21, 8.78, 40.1], [-6.43, 2.44, 40.08], [-5.34, -3.27, 38.45], [-8.63, 0.54, 38.43], [-5.3, 1.16, 36.77], [-7.56, 3.73, 36.77], [-3.13, -1.37, 36.8], [-6.45, -1.99, 35.12], [-6.41, 6.87, 35.11], [-8.63, 0.54, 35.09], [-3.15, -1.3, 33.31], [-6.78, 2.95, 33.5], [-3.34, 2.97, 32.11], [-5.44, 5.67, 31.2], [-1.01, 0.61, 31.66], [-4.31, -0.08, 29.55], [-4.38, 8.58, 29.8], [-6.37, 2.51, 30.34], [-8.53, 0.34, 28.92]], "relaxed_positions_A": [[-4.41, -2.54, 7.07], [-6.61, -1.27, 7.66], [-6.6, -3.81, 9.67], [-4.4, -2.54, 11.59], [-6.6, -1.27, 12.39], [-4.4, -2.54, 14.29], [-6.6, -1.27, 15.1], [-6.6, -3.81, 17.04], [-4.4, -2.54, 18.98], [-6.6, -1.27, 19.78], [-4.4, -2.54, 21.68], [-6.6, -1.27, 22.5], [-6.57, -3.82, 24.36], [-4.3, -2.45, 26.5], [-6.58, -1.34, 26.8], [-6.61, 1.27, 7.07], [-8.81, 2.54, 7.66], [-8.8, 0.0, 9.67], [-6.6, 1.27, 11.59], [-8.8, 2.54, 12.39], [-6.6, 1.27, 14.29], [-8.8, 2.54, 15.1], [-8.8, 0.0, 17.04], [-6.6, 1.27, 18.98], [-8.8, 2.54, 19.78], [-6.6, 1.27, 21.68], [-8.8, 2.53, 22.49], [-8.89, -0.09, 24.42], [-6.7, 1.21, 26.24], [-8.88, 2.56, 26.7], [-2.21, 1.27, 7.07], [-4.4, 2.54, 7.66], [-4.4, 0.0, 9.67], [-2.2, 1.27, 11.59], [-4.4, 2.54, 12.39], [-2.2, 1.27, 14.29], [-4.4, 2.54, 15.1], [-4.4, 0.0, 17.04], [-2.2, 1.27, 18.98], [-4.4, 2.54, 19.78], [-2.2, 1.27, 21.68], [-4.39, 2.55, 22.47], [-4.37, 0.1, 24.44], [-2.16, 1.29, 26.29], [-5.87, 3.08, 27.91], [-4.41, 5.09, 7.07], [-6.61, 6.36, 7.66], [-6.6, 3.82, 9.67], [-4.4, 5.08, 11.59], [-6.6, 6.35, 12.39], [-4.4, 5.08, 14.29], [-6.6, 6.35, 15.1], [-6.6, 3.81, 17.04], [-4.4, 5.08, 18.98], [-6.6, 6.35, 19.78], [-4.4, 5.08, 21.68], [-6.59, 6.35, 22.49], [-6.53, 3.8, 24.39], [-4.5, 5.03, 26.6], [-6.57, 6.46, 27.07], [-8.81, 5.09, 7.07], [-8.81, -5.08, 7.66], [-8.8, -7.62, 9.67], [-8.8, 5.08, 11.59], [-8.8, -5.08, 12.39], [-8.8, 5.08, 14.29], [-8.8, -5.08, 15.1], [0.0, 0.0, 17.04], [-8.8, 5.08, 18.98], [-8.8, -5.08, 19.78], [-8.8, 5.08, 21.68], [-8.81, -5.07, 22.5], [-0.01, 0.0, 24.29], [-8.7, 5.1, 26.42], [-8.75, -5.19, 26.78], [-8.81, -2.54, 7.07], [-2.2, 6.36, 7.66], [-2.2, 3.82, 9.67], [-8.8, -2.54, 11.59], [-2.2, 6.35, 12.39], [-8.8, -2.54, 14.29], [-2.2, 6.35, 15.1], [-2.2, 3.81, 17.04], [-8.8, -2.54, 18.98], [-2.2, 6.35, 19.78], [-8.8, -2.54, 21.68], [-2.22, 6.34, 22.49], [-2.29, 3.84, 24.55], [-8.83, -2.59, 26.57], [-2.37, 6.3, 27.7], [-2.21, 8.9, 7.07], [-2.2, -1.27, 7.66], [-4.4, 7.63, 9.67], [-2.2, 8.9, 11.59], [-2.2, -1.27, 12.39], [-2.2, 8.9, 14.29], [-2.2, -1.27, 15.1], [-4.4, 7.62, 17.04], [-2.2, 8.9, 18.98], [-2.2, -1.27, 19.78], [-2.2, 8.9, 21.68], [-2.21, -1.29, 22.49], [-4.37, 7.57, 24.48], [-2.2, 8.79, 26.49], [-2.03, -1.15, 26.82], [-7.54, -5.15, 53.44], [-7.46, -0.76, 51.83], [-9.8, 1.89, 51.84], [-5.32, -3.25, 51.64], [-8.64, -3.86, 50.06], [-8.62, 4.99, 50.06], [-2.02, 6.29, 50.2], [-0.93, 0.56, 48.37], [-4.23, 4.39, 48.49], [-9.7, -2.63, 46.78], [-3.16, 7.57, 46.78], [-7.53, -5.16, 46.81], [-2.05, 1.85, 45.12], [-10.81, 3.09, 45.12], [-4.23, 4.38, 45.1], [-7.54, -5.15, 43.46], [-2.03, 6.29, 43.45], [-7.5, -0.72, 41.79], [-9.76, 1.85, 41.79], [-5.33, -3.25, 41.82], [-8.65, -3.87, 40.13], [-8.61, 4.99, 40.13], [-2.03, 6.29, 40.11], [-0.93, 0.57, 38.48], [-4.23, 4.38, 38.46], [-9.7, -2.63, 36.8], [-3.16, 7.57, 36.8], [-7.53, -5.16, 36.83], [-2.05, 1.85, 35.14], [-10.81, 3.09, 35.14], [-4.23, 4.38, 35.12], [-7.62, -5.06, 33.33], [-2.01, 6.18, 33.49], [-7.2, -0.4, 32.14], [-10.12, 1.73, 31.84], [-5.33, -3.14, 31.76], [-8.18, -3.33, 29.99], [-9.03, 4.71, 29.91], [-2.12, 6.23, 30.34], [-2.63, 3.13, 28.96], [-3.13, -1.34, 53.44], [-3.06, 3.05, 51.83], [-5.4, 5.7, 51.84], [-0.92, 0.57, 51.64], [-4.24, -0.04, 50.06], [-4.21, 8.8, 50.06], [-6.42, 2.48, 50.2], [-5.33, -3.25, 48.37], [-8.63, 0.57, 48.49], [-5.3, 1.19, 46.78], [-7.56, 3.76, 46.78], [-3.13, -1.34, 46.81], [-6.45, -1.96, 45.12], [-6.41, 6.9, 45.12], [-8.63, 0.57, 45.1], [-3.13, -1.34, 43.46], [-6.43, 2.47, 43.45], [-3.1, 3.09, 41.79], [-5.36, 5.66, 41.79], [-0.93, 0.56, 41.82], [-4.25, -0.05, 40.13], [-4.21, 8.81, 40.13], [-6.43, 2.47, 40.11], [-5.34, -3.24, 38.48], [-8.63, 0.57, 38.46], [-5.3, 1.19, 36.8], [-7.56, 3.76, 36.8], [-3.13, -1.34, 36.83], [-6.45, -1.96, 35.14], [-6.41, 6.9, 35.14], [-8.63, 0.57, 35.12], [-3.13, -1.31, 33.36], [-6.75, 2.92, 33.54], [-3.34, 3.06, 32.1], [-5.44, 5.7, 31.25], [-1.04, 0.65, 31.66], [-4.33, -0.12, 29.65], [-4.38, 8.62, 29.85], [-6.4, 2.53, 30.35], [-8.55, 0.32, 28.95]], "largest_force_eV_per_A": 0.035}, "notes_on_the_results": {"warnings": ["K₃As's bare levels, and so the dipole, are those of its partly filled plane, and may be far from a real surface's. So may the line-up, where the crystals hardly bond.", "The joined cell has rearranged, moving an atom of Mg in SrMg₂As₂ by 1.7 Å and an atom of K in K₃As by 2.1 Å, and another search could end elsewhere."]}, "run_times": ["structure search with the learned potential PET-MAD and D3 (185 atoms): 209 s on 16 vCPUs (AMD EPYC).", "r²SCAN+rVV10 potentials and edges of a bulk crystal in our DFT code, 2 runs (5 to 8 atoms): 5 s each on 16 vCPUs (AMD EPYC).", "HSE06 band edges of a bulk crystal in our DFT code, 2 runs (5 to 8 atoms): 9 to 12 s each on 16 vCPUs (AMD EPYC).", "r²SCAN+rVV10 relaxation of a slab in our DFT code, 3 runs (80 to 185 atoms): 54 to 673 s each on 16 vCPUs (AMD EPYC).", "r²SCAN+rVV10 single point of a slab in our DFT code, 3 runs (80 to 185 atoms): 76 to 222 s each on 16 vCPUs (AMD EPYC, Intel Xeon)."]}